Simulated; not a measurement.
{"film": "amorphous In–Ga–Zn oxide (In:Ga:Zn = 3:1:2)", "defect": "one H in an oxygen vacancy", "series": "Single H atoms in oxygen vacancies in amorphous In–Ga–Zn oxide (In:Ga:Zn = 3:1:2), from site to site", "method": "Plane-wave PAW DFT in our DFT code, at the one k-point (¼, ¼, ¼) and at the film's own fixed lattice. r²SCAN found the structures, with the middle of a smooth cutoff at 330 eV in the searches and then at 540 eV. HSE06, DD-PBE0 and HISS are single points at those structures, at 510 eV. DD-PBE0 has 1/ε∞ = 0.26 of exact exchange, by the film's calculated ε∞, and HISS is a double range-separated hybrid. An even number of electrons was relaxed without spin, and then tested for a lower magnetic state in r²SCAN, but in the hybrids only at saddles with a narrow gap. \"HSE06, relaxed\" is no single point, but has each structure converged again in HSE06. At each charge DFT relaxed starting structures about the site, and for a full shell that stayed there a learned potential proposed more. The lowest form at the site was taken, which needn't be the lowest in the cell. Where hops were searched, it then settled, step by step, into any lower minimum that it reaches with its electrons kept, either over less than 0.2 eV or, if that minimum is no hop away, by a way no higher than its lowest hop. Values are for the settled form unless they say otherwise. Only forms with the H on metal were searched, and a hydroxyl beside trapped electrons may lie lower. Further electrons count as the defect's if a metal within 4.2 Å of the H has a good share of them, so their trap may be a new bond beside it. Some starts at −1 moved metals or an O by 1 to 3 Å to make room for one, and how fast such a form arises is unknown. The learned potential followed up only the first round of those starts, and only where that gave a new or lower form. A hop moves an O or H by over 1.5 Å to another site, or changes what an H is bonded to. It keeps any trapped electrons at every minimum and saddle on its way, and in r²SCAN has a barrier back of at least 0.15 eV. Its barrier is r²SCAN's highest saddle over the start, with no zero-point energy or correction for images. Where it has several, those within 0.1 eV of that one were tested too, and some lower ones, as where its prefactor is large. Its rate adds the waiting time over any of them that lengthens the wait by a quarter or more in some method. An untested one may still be the slowest. A rate is along that one way, and counts no time in any minimum but the start. A hop's end may fall further. A single hop may be undone, so these aren't the activation energies of diffusion. Climbing-image nudged elastic bands (NEBs) ran towards the likeliest neighbouring minima. A saddle was sought at each hump, and any that converged was relaxed down both sides, until saddles, or NEBs with no hump, joined the two ends, or a few rounds had run. The lowest hops found are given, with each sort of end in turn. Rates are from harmonic transition-state theory with quantum modes and no thermal expansion, times Skodje and Truhlar's tunnelling factor for a parabolic barrier. A prefactor is one saddle's rate divided by exp(−barrier/kT), so it includes the zero-point energy, which the barrier leaves out. Every method's rate has r²SCAN's prefactor, in which any other mode within 15 cm⁻¹ of zero counts as 15. The modes are the whole cell's, at the lower cutoff. Structures and charges are r²SCAN's. In, Ga and Zn count as bonded to O within 2.65, 2.35 and 2.5 Å, and to H within 2.45, 2.2 and 2.25. A bond to O is broken or made if it passes that by 0.15 Å on both sides. Coordinates are in Å from the O, the vacant site, the H or the middle of two H.", "film's_making": "The film is modelled by 7 cubic, periodic and stoichiometric cells of 168 atoms, with no surface and no hydrogen of their own. A learned potential cooled each from a melt, at 10 K/ps from 1,900 to 700 K, at no pressure. 1 more of this film's cells was dropped for beginning to crystallise. r²SCAN relaxed the cells to zero pressure, though a cube keeps a shear stress of about 1 GPa, and aged them: it put a vacancy (neutral, and +2) or a proton at each O, or a hydride beside each metal atom, relaxed, undid that and relaxed again, and kept any form that was over 0.04 eV lower with no O–O or metal–metal bond. A wider search can still find lower ones. A sputtered or ALD film isn't made so, and its structure may differ.", "known_errors": "At 34 sites r²SCAN's search was repeated with twice the effort and another seed. Of their 50 lowest barriers, 37 stayed within 0.05 eV. The rest moved by a median of 24%, and three several-fold, mostly as the defect began in another form. At the full cutoff and with opposite finite differences, 12 hops' r²SCAN prefactors moved by 0.08 of a decade (root mean square; 20%), but the harmonic approximation itself wasn't tested. Converged again in cells eight times as large, in r²SCAN at the lower cutoff, 61 barriers moved by 0.10 eV (root mean square; 12% of their mean), and most where the defect rearranges the film widely. Nine more had saddles whose filled level lay over r²SCAN's conduction edge or within 0.3 eV of it, and at least four of those ionised. Even with their electrons kept at the defect, the nine fell by 25% on average (17% in HSE06 at those structures), and two by over 75%. At the same structures, 31 r²SCAN barriers differed in VASP by 0.05 eV (root mean square; 6%). Against the RPA at the same structures, 36 barriers of defects with H were on average 12% lower in r²SCAN, and 7 to 8% in HSE06 and DD-PBE0, while HISS's scattered by 12%. For 24 of bare vacancies, the root mean square difference was 5% in HSE06 and DD-PBE0, 10% in r²SCAN and 14% in HISS.", "lab_check": "We found no measured barrier or rate that is known to be this defect's, so these values are unchecked. Models of films' anneals and transistors' drift that were built on like calculations have missed their tests against measurements.", "cell": {"atoms": "In36 Ga12 Zn24 O96", "side_Å": 13.01, "film's_density_g/cm³": 6.19}, "site": "cell 5, site 82 (In3), an O that was chosen at random, apart from its cell's others", "charges": [{"charge": "+1", "start": {"vacant_O_site_in_the_perfect_film": {"its_metals_(and_how_many_O_each_has)": "In at 2.07 Å (6 O), In at 2.13 Å (6 O), In at 2.15 Å (6 O)", "Bader_charge_e": -1.3, "electron's_potential_energy_over_the_mean_at_O_eV": 0.74}, "hydrogen_is": "H on metal", "hydrogen": [{"nearest_O_Å": 2.884, "its_metals": "In at 1.80 Å (5 O), In at 2.15 Å (5 O)", "Bader_charge_e": -0.43}]}, "search": "63 relaxations at neighbouring places, 34 NEBs and 33 saddles", "ionising": "It can give electrons to the conduction band, as it becomes a hydroxyl. In r²SCAN the lowest such way found has its top 1.07 eV over the start. That is only an upper bound, and has no rate, since the band lies well over its true edge at this k-point. That way is lower than any hop that was found at this charge, so in r²SCAN it would probably ionise first.", "hops": [{"hop": "from H on metal to a hydroxyl", "saddles_on_the_way": 3, "H_moves_Å": [1.83], "film's_change": {"furthest_move": "Zn by 1.29 Å", "move_over_0.5_Å": "2 Zn, 6 O, 2 In and 1 Ga", "bonds_broken": "4 In–O and 3 Zn–O", "bonds_made": "3 In–O and 2 Zn–O"}, "saddle": {"its_unstable_mode_moves_most": "H", "hydrogen": [{"nearest_O_Å": 1.557, "its_metals": "In at 1.90 Å (5 O)", "Bader_charge_e": -0.07}], "atoms_within_3.5_Å_of_the_moving_H_xyz": "H 0.00 0.00 0.00; O -0.13 -1.18 1.01; In -0.61 0.41 -1.75; Ga -0.23 -2.61 -0.15; O -0.53 -2.07 -1.90; In -0.14 -0.21 2.85; O -2.76 0.29 -0.78; O 1.68 0.81 2.27; O 1.26 -0.10 -2.84; O -1.73 1.04 2.37; In 2.81 0.08 -1.48; Zn -2.78 1.49 0.65; In 1.82 2.49 1.00", "imaginary_wavenumber_cm⁻¹": 1063}, "end": {"hydrogen_is": "a hydroxyl", "hydrogen": [{"nearest_O_Å": 0.98, "next_O_Å": 2.75, "between_those_O_Å": 2.96, "nearest_O's_metals": "Ga at 1.91 Å (4 O), In at 2.19 Å (5 O)", "Bader_charge_e": 0.52}], "trapped_electrons": {"of_the_highest_filled_level": "In with 5 O has 20% (and gains 0.73 e)"}}, "end_over_the_start_eV": {"r²SCAN": 0.55, "HSE06": 0.44, "DD-PBE0": 0.48, "HISS": 0.57, "HSE06, relaxed": 0.41}, "barrier_eV": {"r²SCAN": 1.53, "HSE06": 1.43, "DD-PBE0": 1.44, "HISS": 1.46, "HSE06, relaxed": 1.44}, "barrier's_range_across_methods": {"eV": 0.1, "percent_of_their_mean": 7}, "zero-point_change_eV": -0.02, "rates": {"100 °C": {"prefactor_THz": 240.0, "log10_of_the_rate_per_second": {"r²SCAN": -6.2, "HSE06": -4.9, "DD-PBE0": -5.1, "HISS": -5.3, "HSE06, relaxed": -5.0}, "range_in_decades": 1.3, "H's_rate_over_D's": 2.7}, "250 °C": {"prefactor_THz": 140.0, "log10_of_the_rate_per_second": {"r²SCAN": -0.5, "HSE06": 0.4, "DD-PBE0": 0.3, "HISS": 0.1, "HSE06, relaxed": 0.3}, "range_in_decades": 0.9, "H's_rate_over_D's": 1.9}, "400 °C": {"prefactor_THz": 120.0, "log10_of_the_rate_per_second": {"r²SCAN": 2.6, "HSE06": 3.4, "DD-PBE0": 3.3, "HISS": 3.2, "HSE06, relaxed": 3.3}, "range_in_decades": 0.7, "H's_rate_over_D's": 1.7}}, "notes": ["At the end, in r²SCAN, the highest filled level lies over the conduction edge or within 0.3 eV of it, so in a larger cell the band may take its electrons."]}, {"hop": "from H on metal to a hydroxyl", "saddles_on_the_way": 2, "H_moves_Å": [2.6], "film's_change": {"furthest_move": "Zn by 1.32 Å", "move_over_0.5_Å": "2 Zn, 10 O, 6 In and 2 Ga", "bonds_broken": "6 In–O, 1 Ga–O and 3 Zn–O", "bonds_made": "4 In–O, 1 Ga–O and 2 Zn–O"}, "saddle": {"its_unstable_mode_moves_most": "H", "hydrogen": [{"nearest_O_Å": 1.556, "its_metals": "In at 1.81 Å (4 O)", "Bader_charge_e": -0.02}], "atoms_within_3.5_Å_of_the_moving_H_xyz": "H 0.00 0.00 0.00; O -0.06 0.50 -1.47; In -0.32 -1.76 0.28; Ga -0.66 2.20 -1.13; O 1.59 -1.93 -0.99; O -1.15 2.42 0.63; O -1.61 -1.99 -1.48; Zn -1.07 -0.74 -2.82; In 2.06 -0.15 -2.36; O -2.41 -1.82 1.14; In 0.49 2.76 1.79; O 2.38 2.05 1.38; O 1.02 3.09 -1.11; Zn -3.20 -1.13 -0.57; O 3.39 0.32 -0.77", "imaginary_wavenumber_cm⁻¹": 1137}, "end": {"hydrogen_is": "a hydroxyl", "hydrogen": [{"nearest_O_Å": 0.972, "next_O_Å": 2.61, "between_those_O_Å": 2.8, "nearest_O's_metals": "Ga at 1.86 Å (4 O), Zn at 2.12 Å (4 O)", "Bader_charge_e": 0.51}], "trapped_electrons": {"of_the_highest_filled_level": "In with 4 O has 30% (and gains 0.97 e)"}}, "end_over_the_start_eV": {"r²SCAN": 0.58, "HSE06": 0.29, "DD-PBE0": 0.3, "HISS": 0.2, "HSE06, relaxed": 0.27}, "barrier_eV": {"r²SCAN": 1.75, "HSE06": 1.58, "DD-PBE0": 1.59, "HISS": 1.5, "HSE06, relaxed": 1.59}, "barrier's_range_across_methods": {"eV": 0.25, "percent_of_their_mean": 15}, "zero-point_change_eV": 0.03, "rates": {"100 °C": {"prefactor_THz": 38.0, "log10_of_the_rate_per_second": {"r²SCAN": -10.1, "HSE06": -7.8, "DD-PBE0": -7.9, "HISS": -6.7, "HSE06, relaxed": -8.0}, "range_in_decades": 3.4, "H's_rate_over_D's": 2.6}, "250 °C": {"prefactor_THz": 28.0, "log10_of_the_rate_per_second": {"r²SCAN": -3.4, "HSE06": -1.8, "DD-PBE0": -1.9, "HISS": -1.0, "HSE06, relaxed": -1.9}, "range_in_decades": 2.4, "H's_rate_over_D's": 1.8}, "400 °C": {"prefactor_THz": 26.0, "log10_of_the_rate_per_second": {"r²SCAN": 0.3, "HSE06": 1.6, "DD-PBE0": 1.5, "HISS": 2.1, "HSE06, relaxed": 1.5}, "range_in_decades": 1.9, "H's_rate_over_D's": 1.6}}}, {"hop": "from H on metal to a hydroxyl", "saddles_on_the_way": 2, "H_moves_Å": [2.6], "film's_change": {"furthest_move": "Zn by 1.34 Å", "move_over_0.5_Å": "2 Zn, 7 O, 1 In and 2 Ga", "bonds_broken": "7 In–O, 1 Ga–O and 2 Zn–O", "bonds_made": "3 In–O, 1 Ga–O and 2 Zn–O"}, "saddle": {"its_unstable_mode_moves_most": "H", "hydrogen": [{"nearest_O_Å": 1.539, "its_metals": "In at 1.75 Å (4 O), Zn at 2.16 Å (4 O)", "Bader_charge_e": -0.01}], "atoms_within_3.5_Å_of_the_moving_H_xyz": "H 0.00 0.00 0.00; O -1.51 -0.30 -0.10; In 1.08 -0.01 -1.37; Zn -1.45 0.93 1.30; Zn -2.06 0.21 -1.94; O -0.23 0.42 2.88; O -0.44 -0.55 -2.85; O 1.04 -2.48 -1.33; Zn -2.24 -2.03 0.39; O 1.44 -2.34 2.01; Ga 1.35 -3.20 0.36; O 1.17 1.69 -2.82", "imaginary_wavenumber_cm⁻¹": 1016}, "end": {"hydrogen_is": "a hydroxyl", "hydrogen": [{"nearest_O_Å": 0.974, "next_O_Å": 2.63, "between_those_O_Å": 2.87, "nearest_O's_metals": "Zn at 1.92 Å (4 O), Zn at 2.03 Å (4 O), Zn at 2.17 Å (4 O)", "Bader_charge_e": 0.54}], "trapped_electrons": {"of_the_highest_filled_level": "In with 3 O has 36% (and gains 1.06 e)"}}, "end_over_the_start_eV": {"r²SCAN": 0.81, "HSE06": 0.52, "DD-PBE0": 0.52, "HISS": 0.42, "HSE06, relaxed": 0.54}, "barrier_eV": {"r²SCAN": 1.81, "HSE06": 1.63, "DD-PBE0": 1.64, "HISS": 1.54, "HSE06, relaxed": 1.65}, "barrier's_range_across_methods": {"eV": 0.27, "percent_of_their_mean": 16}, "zero-point_change_eV": 0.02, "rates": {"100 °C": {"prefactor_THz": 110.0, "log10_of_the_rate_per_second": {"r²SCAN": -10.5, "HSE06": -8.0, "DD-PBE0": -8.1, "HISS": -6.8, "HSE06, relaxed": -8.2}, "range_in_decades": 3.7, "H's_rate_over_D's": 2.2}, "250 °C": {"prefactor_THz": 90.0, "log10_of_the_rate_per_second": {"r²SCAN": -3.5, "HSE06": -1.7, "DD-PBE0": -1.8, "HISS": -0.9, "HSE06, relaxed": -1.9}, "range_in_decades": 2.6, "H's_rate_over_D's": 1.7}, "400 °C": {"prefactor_THz": 86.0, "log10_of_the_rate_per_second": {"r²SCAN": 0.4, "HSE06": 1.7, "DD-PBE0": 1.7, "HISS": 2.4, "HSE06, relaxed": 1.6}, "range_in_decades": 2.0, "H's_rate_over_D's": 1.6}}}], "notes": ["The search ended while the defect was still finding lower forms, so few of this one's hops were tried."]}], "note_on_the_runs": "A run of rough relaxations has up to four, with the time of all and the steps of the longest.", "run_times": ["rough r²SCAN relaxations of a search, in our DFT code, 18 runs (168 atoms): 453 to 949 s each on 8 vCPUs (AMD EPYC).", "rough r²SCAN bands, with their saddles and descents, in our DFT code, 34 runs (168 atoms): 120 to 2,236 s each on 8 vCPUs (AMD EPYC, AMD EPYC 9755).", "rough r²SCAN relaxations of a search, in our DFT code, 9 runs (168 atoms): 777 to 1,762 s each on 4 vCPUs (AMD EPYC, AMD EPYC 9755, Intel Xeon).", "r²SCAN saddle search and single point, in our DFT code, 4 runs (168 atoms): 270 to 326 s each on 8 vCPUs (AMD EPYC).", "single points in HSE06, DD-PBE0, HISS, with the search for lower states, in our DFT code, 6 runs (168 atoms): 45 to 129 s each on one H200.", "HSE06 saddle search and single point, in our DFT code, 3 runs (168 atoms): 28 to 38 s each on one H200.", "r²SCAN relaxation and single point, in our DFT code, 3 runs (168 atoms): 236 to 478 s each on 8 vCPUs (AMD EPYC).", "HSE06 relaxation and single point, in our DFT code, 3 runs (168 atoms): 26 to 35 s each on one H200.", "the whole cell's rough r²SCAN force constants, by finite differences, in our DFT code (168 atoms): 184 s on one H100.", "the whole cell's rough r²SCAN force constants, by finite differences, in our DFT code, 3 runs (168 atoms): 164 to 177 s each on one H200."]}